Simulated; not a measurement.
{"material": "amorphous Si₅₉Y₄₁ oxynitride with 23% N", "family": "silicate, aluminate and oxynitride glasses", "design": {"Al": 0, "Mg": 0, "Sr": 0, "La": 0, "Y": 41, "Sc": 0, "Ta": 0, "Ti": 0, "nitrogen": 23}, "nominal_atomic_percent": {"Si": 22.61, "Y": 15.71, "O": 47.5, "N": 14.19}, "method": "One small cell of this glass, which a learned potential quenched from the melt. r²SCAN in the DFT code relaxed the atoms without spin, in a cell whose volume the potential had set, and HSE06 was run on the result. A gap lies between a cell's highest filled and lowest empty levels at Γ, so tail and defect states count. The formation energy is from the elements' crystals and O₂ and N₂ molecules, with no correction. The quench is many orders of magnitude faster than any real melt's, and the glass has no hydrogen or pores, so a deposited film may be denser or lighter. This composition may crystallise, unmix or lose nitrogen when it is really melted.", "check_against_measurements": "None of these values has been checked against measurements.", "atoms_in_the_cell": {"N": 11, "O": 39, "Si": 18, "Y": 13}, "shows_crystalline_order": false, "formation_energy_ev_per_atom": -2.824, "r2scan_gap_ev": 3.821, "hse06_gap_ev": 4.738, "relaxation": {"converged": true, "steps": 7, "energy_change_ev": -0.127, "largest_force_left_ev_per_angstrom": 0.044}, "structure_from_the_learned_potential": {"cubic_cell_side_angstrom": 10.228, "positions_angstrom": {"N": [[4.468, 4.382, 0.437], [7.015, 4.151, 9.999], [4.937, 6.466, 5.807], [10.219, 6.164, 4.313], [5.13, 2.162, 8.755], [0.053, 8.865, 2.899], [2.635, 1.172, 8.806], [7.21, 6.354, 4.256], [9.778, 4.109, 0.361], [4.58, 9.725, 9.769], [6.048, 3.704, 4.759]], "O": [[3.553, 6.753, 8.194], [9.006, 9.285, 6.093], [3.823, 1.82, 0.939], [5.494, 7.506, 0.681], [8.403, 6.528, 0.631], [8.579, 4.802, 2.621], [8.615, 4.29, 5.344], [2.226, 7.152, 3.458], [5.962, 9.097, 4.205], [4.015, 1.849, 5.382], [9.626, 4.151, 7.876], [1.575, 1.36, 6.088], [4.947, 4.6, 7.966], [9.114, 9.882, 0.636], [4.737, 5.731, 3.306], [0.069, 1.95, 9.384], [1.286, 0.326, 0.928], [2.25, 4.42, 5.82], [2.782, 7.883, 0.419], [2.237, 4.175, 1.663], [2.422, 10.148, 4.044], [7.113, 2.597, 7.033], [5.621, 1.307, 3.376], [4.379, 9.243, 2.278], [7.513, 1.145, 9.299], [0.819, 9.581, 8.833], [0.478, 6.394, 1.715], [6.314, 6.915, 8.033], [8.269, 1.748, 4.895], [1.805, 3.96, 8.789], [3.928, 3.202, 3.123], [9.683, 1.316, 2.583], [8.86, 6.767, 6.734], [8.802, 8.296, 8.619], [0.971, 7.914, 6.866], [6.41, 10.101, 7.433], [0.598, 6.378, 9.048], [6.799, 10.079, 1.618], [3.548, 9.577, 6.222]], "Si": [[9.414, 5.389, 1.321], [0.599, 7.312, 3.223], [4.924, 6.208, 7.492], [1.199, 0.758, 9.552], [7.55, 3.033, 5.502], [9.613, 8.207, 7.158], [10.172, 10.187, 1.86], [8.658, 5.495, 4.203], [5.803, 10.007, 2.845], [0.239, 3.608, 9.154], [5.766, 5.532, 4.608], [2.839, 0.603, 5.415], [4.07, 1.111, 9.69], [3.624, 3.337, 1.467], [4.969, 2.513, 4.185], [4.242, 8.574, 0.738], [5.496, 3.8, 9.389], [6.558, 1.393, 7.999]], "Y": [[0.081, 8.064, 0.056], [0.648, 5.642, 6.691], [8.2, 5.69, 8.71], [7.009, 9.224, 9.772], [2.497, 4.984, 3.762], [2.466, 5.701, 10.09], [8.416, 2.152, 0.736], [2.787, 8.851, 8.127], [6.944, 8.182, 6.012], [3.05, 2.92, 7.285], [6.267, 5.677, 1.511], [3.811, 8.29, 4.331], [10.001, 0.534, 4.73]]}}, "structure_relaxed_by_dft": {"cubic_cell_side_angstrom": 10.228, "positions_angstrom": {"N": [[4.448, 4.367, 0.447], [7.009, 4.169, 10.009], [4.896, 6.466, 5.812], [10.198, 6.147, 4.329], [5.132, 2.167, 8.777], [0.048, 8.876, 2.903], [2.649, 1.152, 8.799], [7.186, 6.307, 4.278], [9.811, 4.13, 0.345], [4.617, 9.732, 9.776], [5.998, 3.7, 4.756]], "O": [[3.572, 6.759, 8.224], [8.988, 9.252, 6.098], [3.789, 1.811, 0.945], [5.524, 7.501, 0.644], [8.426, 6.539, 0.643], [8.579, 4.804, 2.603], [8.595, 4.212, 5.291], [2.193, 7.149, 3.527], [5.992, 9.11, 4.203], [3.992, 1.841, 5.387], [9.648, 4.161, 7.873], [1.534, 1.305, 5.996], [4.936, 4.592, 7.978], [9.124, 9.913, 0.633], [4.699, 5.744, 3.302], [0.094, 1.967, 9.367], [1.288, 0.317, 0.922], [2.272, 4.404, 5.821], [2.805, 7.888, 0.438], [2.202, 4.163, 1.661], [2.542, 10.139, 3.965], [7.095, 2.625, 7.026], [5.584, 1.304, 3.358], [4.426, 9.205, 2.267], [7.529, 1.216, 9.311], [0.821, 9.583, 8.83], [0.489, 6.392, 1.747], [6.33, 6.9, 7.992], [8.133, 1.687, 4.858], [1.827, 3.968, 8.765], [3.884, 3.206, 3.128], [9.712, 1.334, 2.602], [8.872, 6.743, 6.756], [8.814, 8.282, 8.632], [0.968, 7.924, 6.859], [6.439, 10.128, 7.462], [0.648, 6.405, 9.06], [6.816, 10.128, 1.628], [3.527, 9.58, 6.212]], "Si": [[9.436, 5.399, 1.323], [0.577, 7.32, 3.25], [4.921, 6.203, 7.497], [1.201, 0.753, 9.554], [7.492, 3.004, 5.477], [9.613, 8.187, 7.162], [10.173, 10.208, 1.864], [8.644, 5.461, 4.206], [5.819, 10.002, 2.841], [0.268, 3.616, 9.14], [5.713, 5.529, 4.609], [2.832, 0.581, 5.362], [4.079, 1.105, 9.703], [3.585, 3.326, 1.471], [4.921, 2.496, 4.172], [4.273, 8.573, 0.723], [5.486, 3.803, 9.412], [6.57, 1.42, 8.006]], "Y": [[0.106, 8.079, 0.082], [0.691, 5.645, 6.733], [8.225, 5.703, 8.741], [7.058, 9.29, 9.782], [2.44, 4.97, 3.76], [2.495, 5.717, 10.106], [8.436, 2.224, 0.736], [2.782, 8.874, 8.119], [6.952, 8.143, 6.003], [3.107, 2.925, 7.29], [6.272, 5.692, 1.527], [3.827, 8.286, 4.306], [9.919, 0.536, 4.751]]}}, "run_times": ["a learned potential's quench at 7 K/ps in LAMMPS, 4 melts to a run, 4 runs (399 to 402 atoms): 3,577 to 4,569 s each on 4 vCPUs (AMD EPYC).", "a learned potential's quench of 6 small cells in LAMMPS (81 atoms): 302 s on 4 vCPUs (AMD EPYC).", "r²SCAN relaxation, 6 runs (78 to 81 atoms): 28 to 130 s each on 16 vCPUs (AMD EPYC, Intel Xeon).", "r²SCAN single point, 6 runs (78 to 81 atoms): 7 to 13 s each on 16 vCPUs (AMD EPYC, Intel Xeon).", "HSE06 single point, 6 runs (78 to 81 atoms): 14 to 35 s each on 16 vCPUs (AMD EPYC, Intel Xeon)."]}